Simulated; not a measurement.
{"step": "O–H → H on another O, sought towards the channel's middle, in a cell of charge +1", "site": "one of the stack's own O atoms", "place": "0.7 Å into the amorphous InGaZnO₄ from interface 2, amorphous InGaZnO₄ over amorphous SiO₂", "stack": "amorphous SiO₂ on amorphous InGaZnO₄", "series": ["a proton's hop in amorphous SiO₂, towards the channel's middle, in a stack of amorphous SiO₂ on amorphous InGaZnO₄, by its depth at interface 2, amorphous InGaZnO₄ over amorphous SiO₂"], "model": "The clean cell has 245 atoms and is 11.0 × 11.0 Å in the plane. It repeats 14 Å of amorphous InGaZnO₄ and 12 Å of amorphous SiO₂, with no vacuum. The periodic stack has 14 Å of amorphous InGaZnO₄ and 12 Å of amorphous SiO₂, with two abrupt interfaces and no hydrogen. Both glasses were melted and quenched together, with walls to keep their cations from mixing, on the learned potential NEP89, and then annealed on the learned potential PET-MAD, while a restraint kept the layers from polarising along the normal. This one was chosen from 8 that r²SCAN relaxed, by their energies, gaps, built-in fields and odd coordinations. r²SCAN aged it by keeping whichever of 644 local disturbances lowered it, and relaxed its atoms and its period at a fixed area. The disorder of so small a cell leaves a built-in field of about 0.6 V/nm in the amorphous SiO₂, in r²SCAN. It is one model of many possible local structures.", "method": "Plane-wave PAW DFT, with waves that fade out about a cutoff of 510 eV and end at 561, the one k-point (¼, ¼, ¼) and 0.01 eV of Gaussian smearing. A model of springs sketched routes for this step, with its possible partners and the sides from which they meet. PET-MAD and another learned potential followed those, and proposed 2 routes. The meta-GGA r²SCAN took a single point at each one's top, and relaxed the ends of each, with all atoms free in a fixed lattice.", "no_result": "No barrier could be calculated, as no route that was tried had both two stable ends and a converged band.", "each_route_in_r²SCAN": ["Its start relaxed to the end's bonds, or most of the way.", "Its start relaxed to the end's bonds, or most of the way."], "what_one_route's_ends_relaxed_to_in_r²SCAN": {"start": [{"atom": "H246", "bonds_angstrom": {"O95": 0.99}}, {"atom": "O95", "bonds_angstrom": {"H246": 0.99, "Ga15": 1.894, "Zn42": 2.036}, "bond_angles_degrees": [103.6, 105.4, 127.0]}, {"atom": "O222", "bonds_angstrom": {"Si152": 1.652, "Zn59": 2.113, "In29": 2.191}, "bond_angles_degrees": [92.4, 125.6, 126.0]}], "end": [{"atom": "H246", "bonds_angstrom": {"O95": 0.991}}, {"atom": "O95", "bonds_angstrom": {"H246": 0.991, "Ga15": 1.894, "Zn42": 2.036}, "bond_angles_degrees": [103.5, 105.3, 127.0]}, {"atom": "O222", "bonds_angstrom": {"Si152": 1.652, "Zn59": 2.112, "In29": 2.191}, "bond_angles_degrees": [92.4, 125.6, 126.0]}]}, "run_times": ["r²SCAN relaxation (245 atoms): 102 s on 16 vCPUs (AMD EPYC).", "r²SCAN single point with a search for lower states in the DFT code (245 atoms): 126 s on 16 vCPUs (AMD EPYC).", "sketches of the reaction's routes from a model of springs: 6 s on 2 vCPUs (AMD EPYC).", "searches for saddles and their ends with a learned potential, and not DFT (246 atoms): 9 s on one shared H100.", "r²SCAN single point, 2 runs (246 atoms): 35 to 37 s each on 16 vCPUs (AMD EPYC).", "r²SCAN relaxation of a reaction's end in the DFT code, 4 runs (246 atoms): 72 to 169 s each on 16 vCPUs (AMD EPYC).", "search of the reaction's routes with the learned potential PET-MAD (246 atoms): 801 s on 16 vCPUs (AMD EPYC)."]}